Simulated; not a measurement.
{"subject": "Segregation of Cu to the Σ9 (114)[1-10] symmetric tilt boundary of W (bcc)", "series": ["Guests at the Σ9 (114)[1-10] symmetric tilt boundary of W (bcc), in which the guest changes", "Cu at the grain boundaries of W (bcc), in which the boundary changes", "Cu at the Σ9 (114)[1-10] symmetric tilt boundary of bcc metals, in which the host changes"], "method": "Plane-wave PAW r²SCAN, at a cutoff of 450 eV, with no spin–orbit coupling, zero-point energy or entropy. The periodic cell has 136 sites and one guest for every 0.85 nm² of the boundary, 9.0 Å from its images. Its size is fixed, and its second boundary, whose atoms are held, is 13.0 Å away. The learned potential PET-MAD proposed forms at the boundary from 25 starts. r²SCAN relaxed 7 of those forms, mostly the likeliest to be lowest. The perfect crystal, in a cell of 128 sites, was searched likewise. The starts had the guest both on sites and in holes, and an atom that it replaces goes to the perfect crystal. A guest beside a vacancy wasn't tried, and a large one may lie lower there. Relaxations ran to 0.015 eV/Å, looser than the program's default, on 4 k-points with a Gaussian smearing of 0.25 eV. Each energy is a single point on 24 k-points, at a smearing of 0.15 eV, with a search for lower electronic states, extrapolated to no smearing. In those the program solves a few k-points and interpolates to the rest, which isn't its default, and the search's trials take a coarser mesh. The other cells' meshes are about as dense. The other methods are such single points on r²SCAN's lowest structures, scaled to their own volume of W: PBEsol (360 eV, lengths × 0.9952) and RPBE (360 eV, lengths × 1.0091). Neighbours are an element's atoms up to 1.25 times as far as its nearest. A segregation energy is a form's energy less that of the guest's lowest form in the perfect crystal, so a negative one means that the boundary binds it. Whether the guest would dissolve or precipitate isn't tested.", "known_errors": "In our tests on 14 cases in metals, twice the area moved the lowest segregation energy by 0.04 eV on average (6% of the mean size, and at most 0.20 eV), and the change in the work of separation by 0.05 eV on average (5% of the mean size, and at most 0.39 eV). Harder searches on other potentials found a form over 0.05 eV lower, in the bulk or at the boundary, in none of 40 random cases, and on the faces in 1 of 40.", "lab_check": "This sort missed its lab check, of segregation energies in metals. Differences between guests' enthalpies in one metal were off by 0.43 eV, or 139% of their measured size. The median of three of our higher-energy boundaries stood for a polycrystal. Ours is the lowest site's energy at 0 K, while a measurement is made hot, and averages over many sites.", "clean_boundary": {"method": "r²SCAN", "crystal": "bcc", "sigma": 9, "disorientation_deg": 38.94, "energy_J_m2": 2.654, "excess_volume_A": 0.35, "work_of_separation_J_m2": 5.47, "roomiest_hole_radius_A": 2.22, "roomiest_hole_radius_in_the_bulk_A": 1.77, "repeat_in_coincidence_cells": 1, "found_by": "A search of 4,197 trials on interatomic potentials, ranked by the learned PET-MAD, varied the grains' slide, the boundary's number of atoms and its repeat, at the crystal's composition. r²SCAN relaxed the lowest candidates, and this is the lowest of those that ended soundly, or the simplest that ties with it."}, "in_the_perfect_crystal": [{"form": "in place of W", "r²SCAN": {"site_without_the_guest": {"neighbours": "14 W at a mean 2.92 Å", "Voronoi_volume_A3": 15.9}, "guest_to_neighbours_A": {"W": [2.75, 2.75, 2.75, 2.75, 2.75, 2.75, 2.75, 2.75, 3.13, 3.13, 3.13, 3.13, 3.13, 3.13]}, "guest_Voronoi_volume_A3": 15.8, "largest_move_of_the_host_A": 0.04, "guest_Bader_charge_e": -0.23}}], "at_the_boundary": [{"form": "in place of W, on the plane (the tightest site)", "such_places_per_nm2": 4.69, "r²SCAN": {"site_without_the_guest": {"neighbours": "11 W at a mean 2.80 Å", "Voronoi_volume_A3": 15.6}, "guest_to_neighbours_A": {"W": [2.55, 2.58, 2.65, 2.65, 2.66, 2.66, 2.68, 2.89, 2.91, 3.0, 3.0]}, "guest_Voronoi_volume_A3": 14.7, "largest_move_of_the_host_A": 0.18, "guest_Bader_charge_e": -0.59, "segregation_energy_eV": -1.26}}, {"form": "interstitial, on the plane", "such_places_per_nm2": 9.39, "r²SCAN": {"nearest_site_of_the_clean_cell_A": 1.59, "guest_to_neighbours_A": {"W": [2.39, 2.47, 2.47, 2.48, 2.48, 2.52, 2.74]}, "guest_Voronoi_volume_A3": 14.4, "largest_move_of_the_host_A": 0.89, "guest_Bader_charge_e": -0.62, "segregation_energy_eV": -0.96}}, {"form": "in place of W, 1.3 Å from the plane", "such_places_per_nm2": 4.69, "r²SCAN": {"site_without_the_guest": {"neighbours": "11 W at a mean 2.87 Å", "Voronoi_volume_A3": 16.9}, "guest_off_that_site_A": 0.31, "guest_to_neighbours_A": {"W": [2.53, 2.61, 2.61, 2.7, 2.71, 2.74, 2.79, 2.86, 2.98, 2.98, 3.07]}, "guest_Voronoi_volume_A3": 15.7, "largest_move_of_the_host_A": 0.17, "guest_Bader_charge_e": -0.47, "segregation_energy_eV": -0.8}}, {"form": "in place of W, 1.4 Å from the plane", "such_places_per_nm2": 4.69, "r²SCAN": {"site_without_the_guest": {"neighbours": "13 W at a mean 2.91 Å", "Voronoi_volume_A3": 16.1}, "guest_to_neighbours_A": {"W": [2.57, 2.67, 2.67, 2.7, 2.7, 2.72, 2.79, 2.82, 3.01, 3.01, 3.04]}, "guest_Voronoi_volume_A3": 15.7, "largest_move_of_the_host_A": 0.37, "guest_Bader_charge_e": -0.4, "segregation_energy_eV": -0.72}}, {"form": "in place of W, 2.0 Å from the plane", "such_places_per_nm2": 4.69, "r²SCAN": {"site_without_the_guest": {"neighbours": "11 W at a mean 2.90 Å", "Voronoi_volume_A3": 17.3}, "guest_to_neighbours_A": {"W": [2.59, 2.63, 2.65, 2.7, 2.72, 2.81, 3.04, 3.06, 3.09, 3.23]}, "guest_Voronoi_volume_A3": 17.3, "largest_move_of_the_host_A": 0.08, "guest_Bader_charge_e": -0.33, "segregation_energy_eV": -0.53}}, {"form": "in place of W, 0.3 Å from the plane (the roomiest site)", "such_places_per_nm2": 4.69, "r²SCAN": {"site_without_the_guest": {"neighbours": "12 W at a mean 3.07 Å", "Voronoi_volume_A3": 19.9}, "guest_off_that_site_A": 0.41, "guest_to_neighbours_A": {"W": [2.79, 2.86, 2.88, 2.97, 2.97, 3.03, 3.04, 3.13, 3.13, 3.14, 3.35, 3.38, 3.39]}, "guest_Voronoi_volume_A3": 19.9, "largest_move_of_the_host_A": 0.05, "guest_Bader_charge_e": -0.01, "segregation_energy_eV": -0.46}}], "lowest_form": {"segregation_energy_eV": {"r²SCAN": -1.26, "PBEsol": -1.17, "RPBE": -1.02}, "agreement": "The methods agree on the sign. In r²SCAN, PBEsol and RPBE the boundary binds the guest. They span 0.24 eV, or 19% of the largest."}, "cohesion": {"method": "The cell is parted at the weakest cut that was found for the clean boundary (others may be as weak) by 13 Å of vacuum, with a dipole correction, and relaxed. The change in the work of separation is the guest's energy on the faces less that in its lowest form at the boundary (Rice and Wang's measure), so a positive one strengthens it and a negative one embrittles it. This is ideal brittle parting, with no plasticity, and it matters only as far as the guest gathers there. r²SCAN relaxed 3 of the potential's forms on the faces.", "lab_check": "This sort passed its lab check, of the sign of a guest's effect on cohesion in metals. Most of those measurements are loose, and the size of the change is unchecked.", "with_the_guest_in_its_lowest_form_on_or_just_under_either_face": {"form": "added, 0.7 Å beyond the outermost plane of a face", "r²SCAN": {"guest_to_neighbours_A": {"W": [2.53, 2.64, 2.64, 2.7, 2.9, 3.01, 3.01]}, "largest_move_of_the_host_A": 0.1, "guest_Bader_charge_e": -0.39, "change_in_work_function_eV": 0.16, "segregation_energy_eV": -2.32}, "change_in_work_of_separation_eV_per_guest": {"r²SCAN": -1.06, "PBEsol": -1.03, "RPBE": -1.17}, "at_this_coverage": {"r²SCAN": {"J_m2": -0.2, "percent_of_the_clean_work": -3.6}}, "agreement": "The methods agree on the sign. In r²SCAN, PBEsol and RPBE it lowers the work of separation of the boundary. They span 0.14 eV, or 12% of the largest."}, "with_the_guest_left_where_that_cut_finds_it": {"form": "in place of W, 0.2 Å beneath the outermost plane of a face", "r²SCAN": {"site_without_the_guest": {"neighbours": "5 W at a mean 2.68 Å"}, "guest_to_neighbours_A": {"W": [2.52, 2.61, 2.61, 2.68, 2.79]}, "largest_move_of_the_host_A": 0.13, "guest_Bader_charge_e": -0.42, "change_in_work_function_eV": -0.01, "segregation_energy_eV": -2.18}, "change_in_work_of_separation_eV_per_guest": {"r²SCAN": -0.92, "PBEsol": -0.92, "RPBE": -1.03}, "at_this_coverage": {"r²SCAN": {"J_m2": -0.17, "percent_of_the_clean_work": -3.2}}, "agreement": "The methods agree on the sign. In r²SCAN, PBEsol and RPBE it lowers the work of this parting, which isn't the easiest. They span 0.11 eV, or 11% of the largest."}}, "structure": {"about": "The lowest form at the boundary, relaxed in r²SCAN, in Å, from the guest outwards. The boundary is normal to z.", "cell": [[8.963, 0.0, 0.0], [0.0, 9.507, 0.0], [0.0, 0.0, 26.092]], "atoms": "Cu 0.00 0.00 0.00; W -0.01 -1.57 -2.00; W 0.00 -1.64 1.99; W -2.22 0.47 1.36; W 2.22 0.47 1.36; W 2.24 0.57 -1.32; W -2.24 0.57 -1.31; W 0.00 2.67 0.13; W 0.00 1.09 -2.68; W 0.00 1.03 2.72; W -2.16 -2.06 0.31; W 2.16 -2.06 0.31; W 2.23 -1.03 -3.47; W -2.24 -1.03 -3.47; W -2.23 -1.10 3.53; W 2.23 -1.10 3.53; W 2.24 3.09 2.04; W -2.24 3.09 2.04; W 2.23 3.15 -2.03; W 0.00 -4.15 -1.34; W -2.24 3.15 -2.03; W 0.00 -4.25 1.40; W 4.48 -0.02 0.00; W 0.00 -0.49 -4.98; W 0.00 -0.56 5.01; W 2.24 1.63 -4.24; W -2.24 1.63 -4.24; W 2.24 -3.65 -2.72; W 2.24 1.56 4.29; W -2.24 1.56 4.28; W -2.25 -3.65 -2.73; W 0.00 3.65 3.53; W 0.00 3.72 -3.48; W 2.24 -3.71 2.79; W -2.24 -3.71 2.79; W 4.48 -1.61 -2.06; W 4.48 -1.65 2.05; W 4.48 2.66 0.33; W 2.23 4.72 0.01; W -2.23 4.72 0.01; W 0.00 -3.12 -4.25; W 0.00 -3.20 4.31; W 4.48 1.11 -2.74; W 4.48 1.04 2.80; W 0.00 2.14 -5.72; W 0.00 2.07 5.76; W 4.48 -4.18 -1.35; W -4.48 -4.24 1.38; W 2.24 -2.61 -5.73; W -2.24 -2.61 -5.73; W 4.48 -0.49 -4.99; W 2.24 -2.68 5.77; W -2.24 -2.68 5.77; W 4.48 -0.56 5.02; W 4.48 3.66 3.53; W 4.48 3.72 -3.49; W 2.24 0.03 -6.48; W -2.24 0.03 -6.48; W 2.24 -0.04 6.53; W -2.24 -0.04 6.53; W 2.24 4.18 5.03; W -2.24 4.18 5.03; W 4.48 -3.12 -4.26; W 2.24 4.26 -4.99; W -2.24 4.26 -4.99; W 4.48 -3.19 4.30; W 0.00 -2.08 -7.23; W 4.48 2.14 -5.74; W 0.00 -2.15 7.28; W 4.48 2.07 5.78; W 0.00 0.56 -7.98; W 0.00 -4.72 -6.48; W 0.00 0.48 8.01; W 2.24 2.67 -7.23; W -2.24 2.67 -7.23; W 2.24 2.60 7.28; W -2.24 2.60 7.28; W 0.00 4.71 6.53; W 4.48 -2.08 -7.24; W 4.48 -2.15 7.28; W 2.24 -1.56 -8.71; W -2.24 -1.56 -8.71; W 4.48 0.56 -7.99; W 4.48 -4.72 -6.48; W 2.24 -1.64 8.76; W -2.24 -1.64 8.76; W 4.48 0.48 8.02; W 4.48 4.71 6.53; W 0.00 3.19 -8.71; W 2.24 -4.19 -7.99; W -2.24 -4.19 -7.99; W 0.00 3.11 8.76; W 2.24 -4.27 8.02; W -2.24 -4.27 8.02; W 2.24 1.10 -9.48; W -2.24 1.10 -9.48; W 2.24 1.02 9.53; W -2.24 1.02 9.53; W 0.00 -3.65 -9.48; W 0.00 -3.73 9.53; W 0.00 -1.03 -10.22; W 4.48 3.19 -8.72; W 4.48 3.11 8.76; W 0.00 -1.12 10.29; W 0.00 1.59 10.97; W 0.00 1.66 -10.97; W 4.48 -3.66 -9.48; W -2.24 3.72 -10.22; W 2.24 3.72 -10.22; W 2.24 3.64 10.29; W -2.24 3.64 10.29; W 4.48 -3.74 9.53; W 4.48 -1.03 -10.22; W 4.48 -1.12 10.30; W 2.24 -3.10 -10.97; W -2.24 -3.10 -10.97; W -2.24 -3.16 10.97; W 2.24 -3.16 10.97; W 2.24 -0.49 -11.65; W -2.24 -0.49 -11.65; W 2.24 -0.58 11.69; W -2.24 -0.58 11.69; W 4.48 1.59 10.97; W 4.48 1.66 -10.97; W 0.00 4.26 -11.65; W 0.00 4.17 11.69; W 0.00 -2.63 -12.74; W 0.00 0.04 -13.04; W 2.24 2.13 -12.74; W -2.24 2.13 -12.74; W 4.48 4.26 -11.65; W 4.48 4.17 11.69; W 4.48 -2.63 -12.74; W 4.48 0.04 -13.04; W 2.24 -4.72 -13.04; W -2.24 -4.72 -13.04"}, "run_times": ["relaxations with the learned potential PET-MAD, which propose the guest's sites, 3 runs (128 to 136 atoms): 74 to 128 s each on 16 vCPUs (AMD EPYC).", "r²SCAN relaxation, 13 runs (128 to 137 atoms): 291 to 812 s each on 8 vCPUs (AMD EPYC, AMD EPYC 9755, Intel Xeon).", "r²SCAN single point, with a search for lower electronic states, in the DFT code, 9 runs (128 to 137 atoms): 441 to 1,863 s each on 16 vCPUs (AMD EPYC, Intel Xeon).", "PBEsol stresses of the perfect crystal, for its lattice, in the DFT code (1 atoms): 4 s on 16 vCPUs (AMD EPYC).", "PBEsol single point, with a search for lower electronic states, in the DFT code, 4 runs (128 to 136 atoms): 153 to 573 s each on 16 vCPUs (AMD EPYC, Intel Xeon, Intel Xeon 6975P-C).", "RPBE stresses of the perfect crystal, for its lattice, in the DFT code (1 atoms): 5 s on 16 vCPUs (AMD EPYC).", "RPBE single point, with a search for lower electronic states, in the DFT code, 4 runs (128 to 136 atoms): 200 to 661 s each on 16 vCPUs (Intel Xeon).", "r²SCAN relaxation (136 atoms): 18 s on one H100.", "r²SCAN relaxation, 4 runs (136 to 137 atoms): 262 to 1,199 s each on 16 vCPUs (AMD EPYC, Intel Xeon).", "r²SCAN single point, with a search for lower electronic states, in the DFT code, 3 runs (136 to 137 atoms): 94 to 108 s each on one H100.", "r²SCAN single point, with a search for lower electronic states, in the DFT code, in which at least one calculation stopped for want of memory, 2 runs: 290 to 343 s each on 16 vCPUs (Intel Xeon).", "PBEsol single point, with a search for lower electronic states, in the DFT code, 3 runs (136 to 137 atoms): 32 to 38 s each on one H100.", "RPBE single point, with a search for lower electronic states, in the DFT code, 3 runs (136 to 137 atoms): 32 to 35 s each on one H100."]}